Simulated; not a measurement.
{"property": "segregation of a dopant, solute or vacancy to a planar fault", "host": "Al3Sc", "host_structure": "L1₂", "fault": "superlattice intrinsic stacking fault on (1 1 1), with a shift of 1/3[-1 -1 2]", "guest": "Ga on a site of Al", "series": ["Guests on sites of Al at the superlattice intrinsic stacking fault on (1 1 1), with a shift of 1/3[-1 -1 2] in L1₂ Al3Sc"], "definition": "A segregation energy is that of the cell with the guest at a site, less that with it at the reference, 10.6 Å from the fault's middle. A negative one means that the fault binds the guest.", "method": "r²SCAN, with plane waves and PAW, in a fixed periodic cell of 120 sites, in which the faults lie 24 Å apart and the guest 10.0 Å from its images. The learned potential PET-MAD, which knows no charge, relaxed 15 starts, with the guest or its neighbours pushed off each site. r²SCAN relaxed every atom, from each ideal site, keeping each start's symmetry. The plane waves faded out smoothly about a cutoff of 360 eV, with Gaussian smearing of 0.2 eV, and energies are taken to zero width. It was relaxed on 3×3×1 k-points, and its energy is on 7×7×2. The DFT code's search for lower electronic states ran on each final structure, on the coarser mesh, and included magnetic ones. PBEsol and RPBE repeated the main sites as single points on r²SCAN's structures, at 300 and 300 eV. The structures were scaled by 0.996 for PBEsol and 1.013 for RPBE, which brings the pure host to that functional's own volume. There is no spin–orbit coupling, and no vibration or temperature. Neighbours are listed out to 3.53 Å, or to 1.22 times the nearest one's distance if that is more.", "known_errors": "These segregation energies haven't been checked against measurements. Wider or longer cells, or denser k-meshes, moved the energies of ten substitutional solutes in nonmagnetic elemental metals by 0.005 eV (5%) on average, and at most by 0.02. Larger cells weren't tried in compounds. A search with three times the starts and no symmetry changed one of 13 cases drawn at random, none of them an interstitial, by over 0.01 eV. That was Ni in TiN, by 0.06, which can leave its site in several directions. A metal's expansion is an estimate, corrected by the finer mesh's stress and a guessed stiffness, and can differ by 0.05 Å from its relaxed structure's.", "segregation_energy_on_the_site_nearest_the_fault's_middle_eV": {"r2SCAN": -0.012, "PBEsol": -0.011, "RPBE": -0.01}, "agreement": "A method is within 0.01 of zero, so the sign is unsure. They span 0.002, or 18% of their mean size.", "sites": [{"height_ang": 1.16, "segregation_energy_eV": {"r2SCAN": -0.012, "PBEsol": -0.011, "RPBE": -0.01}, "r2SCAN": {"without_the_guest": {"neighbours_ang": "2 Al at 2.744, 2 Al at 2.832, 2 Al at 2.854, 2 Sc at 2.891, 1 Sc at 2.910, 1 Sc at 2.919, 2 Al at 3.036", "bader_charge_e": -0.47}, "neighbours_ang": "2 Al at 2.734, 2 Al at 2.842, 1 Al at 2.853, 1 Al at 2.858, 2 Sc at 2.871, 2 Sc at 2.904, 2 Al at 3.079", "move_off_the_site_ang": 0.02, "bader_charge_e": -1.21, "segregation_on_the_coarser_mesh_eV": -0.01}}, {"height_ang": 3.5, "segregation_energy_eV": {"r2SCAN": 0.021, "PBEsol": 0.017, "RPBE": 0.016}, "r2SCAN": {"without_the_guest": {"neighbours_ang": "2 Al at 2.854, 2 Al at 2.877, 1 Sc at 2.881, 2 Al at 2.886, 3 Sc at 2.890, 2 Al at 2.903", "bader_charge_e": -0.37}, "neighbours_ang": "1 Sc at 2.862, 3 Sc at 2.873, 4 Al at 2.878, 2 Al at 2.885, 2 Al at 2.926", "move_off_the_site_ang": 0.02, "bader_charge_e": -1.05, "segregation_on_the_coarser_mesh_eV": 0.02}}, {"height_ang": 5.86, "segregation_energy_eV": {"r2SCAN": -0.004}, "r2SCAN": {"without_the_guest": {"neighbours_ang": "6 Al at 2.888, 4 Sc at 2.892, 2 Al at 2.891", "bader_charge_e": -0.43}, "neighbours_ang": "3 Sc at 2.872, 1 Sc at 2.877, 2 Al at 2.892, 2 Al at 2.898, 4 Al at 2.906", "move_off_the_site_ang": 0.0, "bader_charge_e": -1.07, "segregation_on_the_coarser_mesh_eV": -0.007}}, {"height_ang": 8.22, "segregation_energy_eV": {"r2SCAN": -0.002}, "r2SCAN": {"without_the_guest": {"neighbours_ang": "8 Al at 2.890, 3 Sc at 2.891, 1 Sc at 2.902", "bader_charge_e": -0.42}, "neighbours_ang": "3 Sc at 2.874, 1 Sc at 2.882, 2 Al at 2.897, 5 Al at 2.903, 1 Al at 2.907", "move_off_the_site_ang": 0.0, "bader_charge_e": -1.06, "segregation_on_the_coarser_mesh_eV": -0.005}}, {"height_ang": 10.58, "role": "the reference", "stands_at_eV": 0.0, "r2SCAN": {"without_the_guest": {"neighbours_ang": "8 Al at 2.891, 4 Sc at 2.890", "bader_charge_e": -0.42}, "neighbours_ang": "4 Sc at 2.874, 8 Al at 2.902", "move_off_the_site_ang": 0.0, "bader_charge_e": -1.06}}], "change_in_the_fault's_energy_for_each_percent_of_those_sites_mJ_per_m2": {"about": "It's an estimate for dilute guests spread at random, with no segregation. One part sums the energies on the 6 atomic planes of Al nearest the fault, and is uncertain by about 0.5, from the reference alone. The other is from the fault's own stress, as each per cent changes the lattice by −0.013%, taken as alike along all axes.", "r2SCAN": 0.6, "its_parts": {"from_the_sites": 0.2, "from_the_lattice": 0.5}}, "relaxation_volume_at_the_reference_from_the_cell's_pressure_r2SCAN_ang3": -0.9, "clean_fault_r2SCAN": {"energy_mJ_per_m2": 224, "expansion_along_the_normal_ang": -0.08, "volume_for_each_site_ang3": 17.03}, "perfect_crystal_r2SCAN": {"space_group": "Pm-3m (221)", "unstrained_cell_to_which_the_indices_refer": {"a_ang": 4.087, "b_ang": 4.087, "c_ang": 4.087, "alpha": 90.0, "beta": 90.0, "gamma": 90.0}, "bulk_modulus_at_fixed_shape_and_sites_GPa": 94}, "structures_r2SCAN": {"about": "The atoms are those nearest the guest, in Å from it, with z along the fault's normal.", "cell_ang": [[8.669, -5.005, 0.0], [0.0, 10.01, 0.0], [-2.89, -1.668, 23.551]], "at_a_height_of_1.16_ang": ["Ga 0.000 0.000 0.000", "Al -1.358 2.371 -0.006", "Al -2.734 -0.010 -0.008", "Al 0.014 1.578 -2.362", "Al -1.361 -0.801 -2.364", "Al 0.098 1.625 2.344", "Al -1.360 -0.900 2.347", "Sc 1.531 2.428 -0.030", "Sc -1.338 -2.541 -0.030", "Sc 1.529 -0.886 2.303", "Sc 1.529 -0.883 -2.306", "Al 3.078 -0.011 -0.008", "Al 1.549 -2.662 -0.006", "Al -2.730 1.575 -2.357", "Al -2.807 1.618 2.337", "Al 2.974 1.615 2.333", "Al 0.086 -3.387 2.333", "Al 3.054 1.571 -2.352", "Al 0.165 -3.432 -2.352", "Al 0.102 -0.057 -4.691", "Sc -4.244 2.449 -0.029", "Sc -1.350 4.115 -2.333", "Sc -1.352 4.115 2.331", "Sc -4.242 -0.891 2.331", "Sc -1.352 0.781 4.679", "Al -2.788 -3.388 2.330", "Al 1.539 0.779 4.685", "Al 0.094 -1.723 4.687", "Al 0.165 -5.024 -0.008", "Al 1.539 4.198 -2.352"], "at_the_reference": ["Ga 0.000 0.000 0.000", "Sc -1.437 0.830 -2.344", "Sc -1.437 -2.488 -0.001", "Sc 1.437 2.489 -0.001", "Sc 1.435 -0.830 2.349", "Al 2.901 -0.001 0.000", "Al 1.451 -2.512 -0.002", "Al -2.902 0.001 0.003", "Al 0.002 -1.674 -2.370", "Al -0.003 1.675 2.371", "Al -1.452 2.513 0.002", "Al 1.452 0.834 -2.372", "Al -1.453 -0.837 2.372", "Al 2.886 1.667 2.361", "Al -2.890 -1.666 -2.360", "Al -0.002 -3.335 2.361", "Al -0.002 3.336 -2.360", "Al 2.890 -1.668 -2.363", "Al -2.893 1.669 2.363", "Al 2.887 -3.335 2.361", "Al -0.004 1.667 -4.719", "Al -2.888 3.336 -2.360", "Al 2.891 3.338 -2.358", "Sc 4.335 0.835 -2.358", "Sc 1.445 -4.171 -2.358", "Al 0.000 -5.005 0.001", "Sc 4.335 -2.502 -0.001", "Al -1.445 -0.831 -4.720", "Al -2.891 -3.337 2.359", "Al -0.001 -1.668 4.721"]}, "run_times": ["r²SCAN relaxation of the perfect crystal, in the DFT code (4 atoms): 14 s on 8 vCPUs (AMD EPYC).", "a search of a boundary's structures on the learned potential PET-MAD (40 atoms): 38 s on 16 vCPUs (Intel Xeon).", "r²SCAN relaxation of a fault, with single points of it and of the perfect crystal, in the DFT code (40 atoms): 290 s on 16 vCPUs (AMD EPYC).", "a search of a guest's sites and forms on the learned potential PET-MAD (120 atoms): 30 s on 16 vCPUs (AMD EPYC).", "r²SCAN runs of the wide cell without a guest, in the DFT code, 2 runs (120 atoms): 49 to 127 s each on 16 vCPUs (AMD EPYC).", "r²SCAN relaxation and single point of a guest at one site, in the DFT code, 5 runs (120 atoms): 317 to 1,639 s each on 16 vCPUs (AMD EPYC, Intel Xeon).", "PBEsol search for the perfect crystal's volume, in the DFT code (4 atoms): 5 s on 8 vCPUs (AMD EPYC).", "PBEsol single points on r²SCAN's structures, in the DFT code, 3 runs (120 atoms): 233 to 394 s each on 16 vCPUs (Intel Xeon, Intel Xeon 6975P-C).", "RPBE search for the perfect crystal's volume, in the DFT code (4 atoms): 6 s on 8 vCPUs (AMD EPYC).", "RPBE single points on r²SCAN's structures, in the DFT code, 3 runs (120 atoms): 250 to 300 s each on 16 vCPUs (Intel Xeon 6975P-C)."]}